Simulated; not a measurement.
{"formula": "Ca2La3Sb3O14", "space_group": "R-3m", "property": "dielectric response", "method": {"name": "r²SCAN perturbation theory, at 0 K", "program": "dft", "known_error": "In our tests against measurements, in r²SCAN, electronic permittivities of main-group and closed-shell compounds were typically 4% too high (65 crystals), and static ones under 20 were 4% off (85, mostly measured at room temperature)."}, "notes": ["The indices and the reflectance, at normal incidence, hold well below the gap and above the vibrations, and the polarisability is by Clausius and Mossotti's relation. A single permittivity is a mean over directions, and the single index and the reflectance follow from the mean electronic permittivity. The principal indices are listed lowest first, and the birefringence is their spread.", "Tensors have x along a and y in the plane of a and b, and a Born tensor is that of the atom at its site's listed position, with a row for each direction of the field. An element's sites are numbered in the structure's order.", "The listed frequencies are harmonic, at Γ and transverse, with each degenerate set given once. Stability away from Γ wasn't calculated.", "The values leave out spin–orbit coupling.", "The remaining notes are on the crystal's structure and ground state.", "The gap in r²SCAN is typically 20 to 30% too narrow, by our tests."], "values": {"static_permittivity": 16.5, "electronic_permittivity": 3.93, "ionic_permittivity": 12.5, "refractive_index": 1.98, "principal_refractive_indices": [1.964, 1.993, 1.993], "birefringence": 0.029, "reflectance_below_the_gap": 0.109, "electronic_polarisability_Å3_per_formula_unit": 36.1, "static_permittivity_tensor": [[16.8, 0, 0], [0, 16.8, 0], [0, 0, 15.8]], "electronic_permittivity_tensor": [[3.97, 0, 0], [0, 3.97, 0], [0, 0, 3.86]], "born_charges_e": [{"site": "Ca1", "mean": 2.51, "tensor": [[2.39, 0, 0], [0, 2.39, 0], [0, 0, 2.76]]}, {"site": "Ca2", "mean": 2.5, "tensor": [[2.58, 0, 0], [0, 2.58, 0], [0, 0, 2.34]]}, {"site": "La", "mean": 4.08, "tensor": [[3.65, 0, 0], [0, 4.79, 0.06], [0, 0.41, 3.81]]}, {"site": "Sb", "mean": 4.88, "tensor": [[4.92, 0, 0], [0, 5.16, 0.82], [0, 0.23, 4.57]]}, {"site": "O1", "mean": -2.68, "tensor": [[-2.92, 0, 0], [0, -2.92, 0], [0, 0, -2.2]]}, {"site": "O2", "mean": -2.19, "tensor": [[-2.05, -0.65, -0.09], [-0.65, -2.81, 0.05], [-0.11, 0.07, -1.71]]}, {"site": "O3", "mean": -2.24, "tensor": [[-2.02, -0.06, -0.11], [-0.06, -2.09, 0.06], [-0.13, 0.07, -2.59]]}], "infrared_active_frequencies_cm-1": [58, 103, 109, 116, 147, 175, 176, 194, 200, 243, 282, 299, 304, 310, 315, 346, 369, 392, 415, 425, 444, 611, 623, 657], "permittivity_that_each_adds": [0.66, 1.24, 0.64, 0.34, 0.68, 0.05, 1.21, 0.49, 0.57, 1.2, 0.03, 0.08, 0.0, 0.03, 3.21, 0.0, 0.73, 0.53, 0.16, 0.03, 0.03, 0.26, 0.3, 0.05], "other_optical_frequencies_cm-1": [85, 157, 200, 225, 294, 295, 315, 353, 386, 395, 468, 494, 494, 544, 565, 684, 687, 741], "highest_polar_longitudinal_frequency_cm-1": 723}, "structure": {"cell": {"a": 7.602, "c": 18.312}, "sites": [["Ca", "3a", 0, 0, 0], ["Ca", "3b", 0, 0, 0.5], ["La", "9d", 0.5, 0, 0.5], ["Sb", "9e", 0.5, 0, 0], ["O", "6c", 0, 0, 0.1214], ["O", "18h", 0.1328, 0.8672, 0.6814], ["O", "18h", 0.1532, 0.8468, 0.4393]], "relaxed_in": "r²SCAN", "starting_structure": "a guess, made by putting other elements into another crystal's structure, and relaxing or resizing it with learned potentials"}, "ground_state": {"method": "r²SCAN", "program": "dft", "energy_above_hull_meV_per_atom": 0, "magnetic_order": "none"}, "notes_on_the_results": {"notes": ["Of the 12.5 that the ions add to the mean permittivity, 3.21 comes from the vibration at 315 cm⁻¹ (kinetic energy 84% O), 1.24 from that at 103 cm⁻¹ (43% La, 20% Sb, 19% Ca and 18% O) and 1.21 from that at 176 cm⁻¹ (52% La, 24% O and 23% Ca). The lowest vibration that adds 0.1 or more is at 58 cm⁻¹ (67% La and 27% Ca), and adds 0.66. The polar vibrations' mean frequency, weighted by what each adds and taken over inverse squares, is 150 cm⁻¹.", "The lowest optical vibration's kinetic energy is 67% La and 27% Ca, and the highest one's 100% O.", "The structure's symmetry forbids piezoelectricity."]}, "run_times": {"this_property": ["r²SCAN DFPT Γ-point phonons, permittivity and Born charges with their ground state (22 atoms, 3×3×3 k-mesh, further k-points of its own for the field's response): 44 s on 16 vCPUs (AMD EPYC)."]}}